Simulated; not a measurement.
{"formula": "NaCm3SiS7", "space_group": "P6_3", "property": "orbital make-up of the electronic states", "method": {"name": "r²SCAN, with Löwdin's projections of the states", "program": "our DFT code", "known_error": "In our tests on 61 crystals, our DFT code and VASP agreed within 0.05 eV on a centre and 1 point on a share nine times in ten, but another choice of orbitals often changes a share by 10 to 60% of itself, and typically moves a centre by 0.1 eV, or by 0.3 for an early metal's d and 0.7 for a metal's p."}, "notes": ["Our DFT code projects the states on free atoms' orbitals, made orthogonal by Löwdin's method, and our own script averages over energy, so counts and shares are approximate.", "A shell's centre is the mean energy of the middle 80% of its filled states, over all its element's atoms, and its marks are the means around their 10% and 90% points. Its count includes its share of the bonds, so a formally empty shell has one too.", "Energies are from the valence-band top, and states are counted down to −12 eV, or −17 for Cm 6d, Si 3p and S 3p. A shell may have gaps between its marks, so its centre is a mean and needn't be a level. Weight in a distant band can pull a mark far out, and the centre too.", "In reality the 5f states of Cm are much changed by spin–orbit coupling and by correlation, which are left out, so their figures are only a rough guide.", "The shares of the highest filled and the lowest empty state are means over any states that are degenerate with them. Those within 0.3 eV can differ, since a flatter band nearby can outweigh that state.", "The rest of the states lies in shells that aren't named, such as most elements' outer s, or in no orbital, as between the atoms. Most metals' empty p shells aren't projected on, so their neighbours' counts and shares take in part of that weight.", "The d shell of Cm is wide enough to take in part of the neighbours' states, so its weight in the filled states can be too high.", "The remaining notes are on the crystal's structure and ground state.", "Nearly all the compounds of Cm from which the hull is built are copies of like elements' compounds, so a missing competing phase is likelier than usual.", "The gap in r²SCAN is typically 20 to 30% too narrow, by our tests.", "r²SCAN can choose the wrong magnetic order, or give one to a crystal that really has none."], "structure": {"cell": {"a": 10.154, "c": 5.75}, "sites": [["Na", "2a", 0, 0, 0], ["Cm", "6c", 0.126, 0.3609, 0.2717], ["Si", "2b", "1/3", "2/3", 0.8601], ["S", "2b", "1/3", "2/3", 0.4943], ["S", "6c", 0.0904, 0.2585, 0.7485], ["S", "6c", 0.1127, 0.5895, 0.006]], "relaxed_in": "r²SCAN", "starting_structure": "a guess, made by putting other elements into another crystal's structure, with its cell estimated from like compounds, by learned potentials and a fit to DFT's volumes"}, "values": {"filled_shells": {"Cm 6d": {"electrons_per_atom": 1.8, "centre_eV": null, "lower_mark_eV": null, "upper_mark_eV": -0.9}, "Cm 5f": {"electrons_per_atom": 7.1, "centre_eV": -2.45, "lower_mark_eV": -2.8, "upper_mark_eV": -1.7}, "Si 3p": {"electrons_per_atom": 2.1, "centre_eV": null, "lower_mark_eV": null, "upper_mark_eV": -2.7}, "S 3p": {"electrons_per_atom": 4.7, "centre_eV": -2.09, "lower_mark_eV": -4.4, "upper_mark_eV": -0.5}}, "shares_within_0.3_eV_of_the_valence_band_top_percent": {"S 3p": 87, "Cm 5f": 6, "Cm 6d": 4, "the rest": 3}, "shares_within_0.3_eV_of_the_conduction_band_bottom_percent": {"Cm 5f": 69, "Cm 6d": 22, "S 3p": 3, "Si 3p": 1, "the rest": 6}, "shares_of_the_highest_filled_state_percent": {"S 3p": 89, "Cm 5f": 6, "Cm 6d": 3, "the rest": 2}, "shares_of_the_lowest_empty_state_percent": {"Cm 6d": 58, "Cm 5f": 26, "S 3p": 4, "Si 3p": 2, "the rest": 10}}, "ground_state": {"method": "r²SCAN", "program": "our DFT code", "energy_above_hull_meV_per_atom": 25, "magnetic_order": "antiferromagnetic"}, "notes_on_the_results": {"notes": ["Part of Cm 6d lies far down, among the s bands, which pull its lower mark down to −11.8 eV, and can pull its centre too, which comes out at −3.70 eV, so neither is given as a value.", "Part of Si 3p lies far down, among the s bands, which pull its lower mark down to −12.5 eV, and can pull its centre too, which comes out at −6.83 eV, so neither is given as a value."]}, "run_times": {"this_property": ["Our DFT code, r²SCAN single point with density of states (24 atoms, 45 k-points, 490-point k-mesh for the density of states, spin-polarised): 7.7 min on 16 vCPUs (Intel Xeon)."]}}